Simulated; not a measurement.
{"formula": "Cs2NaAcI6", "space_group": "Fm-3m", "property": "orbital make-up of the electronic states", "method": {"name": "r²SCAN+rVV10, with Löwdin's projections of the states", "program": "our DFT code", "known_error": "In our tests on 61 crystals, our DFT code and VASP agreed within 0.05 eV on a centre and 1 point on a share nine times in ten, but another choice of orbitals often changes a share by 10 to 60% of itself, and typically moves a centre by 0.1 eV, or by 0.3 for an early metal's d and 0.7 for a metal's p."}, "notes": ["Our DFT code projects the states on free atoms' orbitals, made orthogonal by Löwdin's method, and our own script averages over energy, so counts and shares are approximate.", "A shell's centre is the mean energy of the middle 80% of its filled states, over all its element's atoms, and its marks are the means around their 10% and 90% points. Its count includes its share of the bonds, so a formally empty shell has one too.", "Energies are from the valence-band top, and states are counted down to −12 eV, or −17 for Cs 5p, Ac 6d and I 5p. A shell may have gaps between its marks, so its centre is a mean and needn't be a level. Weight in a distant band can pull a mark far out, and the centre too.", "The shares of the highest filled and the lowest empty state are means over any states that are degenerate with them. Those within 0.3 eV can differ, since a flatter band nearby can outweigh that state.", "The rest of the states lies in shells that aren't named, such as most elements' outer s, or in no orbital, as between the atoms. Most metals' empty p shells aren't projected on, so their neighbours' counts and shares take in part of that weight.", "The empty d shell of Cs isn't projected on, so the other atoms' shares take in part of that weight.", "The d shell of Ac is wide enough to take in part of the neighbours' states, so its weight in the filled states can be too high.", "The f shell of Ac is empty in the free atom, so its count is mixed in from other states, and its weight in the filled states depends much on the projection.", "These states are calculated without spin–orbit coupling, which would split Cs 5p and I 5p.", "The remaining notes are on the crystal's structure and ground state.", "The gap of a halide in r²SCAN+rVV10 is typically 25 to 35% too narrow, by our tests.", "With spin–orbit coupling a gap in r²SCAN+rVV10 is usually too narrow, so it needn't be nearer the real one than the gap without."], "values": {"filled_shells": {"Cs 5p": {"electrons_per_atom": 6.0, "centre_eV": -7.58, "lower_mark_eV": -7.6, "upper_mark_eV": -7.6}, "Ac 6d": {"electrons_per_atom": 1.9, "centre_eV": null, "lower_mark_eV": null, "upper_mark_eV": -0.9}, "Ac 5f": {"electrons_per_atom": 0.5, "centre_eV": -1.46, "lower_mark_eV": -9.6, "upper_mark_eV": -0.3}, "I 5p": {"electrons_per_atom": 5.5, "centre_eV": -1.0, "lower_mark_eV": -1.9, "upper_mark_eV": -0.3}}, "shares_within_0.3_eV_of_the_valence_band_top_percent": {"I 5p": 99, "Ac 5f": 1, "the rest": 1}, "shares_within_0.3_eV_of_the_conduction_band_bottom_percent": {"Ac 6d": 73, "I 5p": 9, "the rest": 17}, "shares_of_the_highest_filled_state_percent": {"I 5p": 100}, "shares_of_the_lowest_empty_state_percent": {"Ac 6d": 71, "I 5p": 10, "the rest": 19}}, "structure": {"cell": {"a": 12.528}, "sites": [["Cs", "8c", 0.25, 0.25, 0.25], ["Na", "4a", 0, 0, 0], ["Ac", "4b", 0.5, 0.5, 0.5], ["I", "24e", 0.244, 0, 0]], "relaxed_in": "r²SCAN+rVV10", "starting_structure": "a guess, made by putting other elements into another crystal's structure, and relaxing or resizing it with learned potentials"}, "ground_state": {"method": "r²SCAN+rVV10", "program": "our DFT code", "energy_above_hull_meV_per_atom": 69, "magnetic_order": "none"}, "notes_on_the_results": {"notes": ["Part of Ac 6d lies far down, among the s bands, which pull its lower mark down to −11.2 eV, and can pull its centre too, which comes out at −2.75 eV, so neither is given as a value.", "The highest energy at which Cs 5p holds most of the states is −7.55 eV, and the next band begins 4.75 eV above that."]}, "run_times": {"this_property": ["Our DFT code, r²SCAN+rVV10 single point with density of states (10 atoms, 4×4×4 k-mesh, 8×8×8 k-mesh for the density of states): 28 s on 16 vCPUs (Intel Xeon)."]}}